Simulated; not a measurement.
{"formula": "Rb2GaTe3O12", "space_group": "R-3m", "property": "magnetic ordering temperature, exchange couplings and magnons", "method": {"name": "r²SCAN linear response, with a classical Monte Carlo", "program": "The DFT code and UppASD 6.0.2"}, "notes": ["These values belong to the calculated collinear order, which may well not be the real one, and another order would have others.", "The spins are turned slightly, with all the electrons free to relax, and the energy is mapped on E = −Σ J e·e over pairs of unit vectors, so a positive J favours parallel spins.", "The Curie–Weiss temperature is much rougher than an ordering temperature, and can have the wrong sign where couplings compete.", "A coupling's neighbours are the number of such pairs that an atom of its first site has, on average.", "An element's sites are numbered as they come in the structure.", "The values leave out spin–orbit coupling.", "The remaining notes are on the crystal's structure and ground state.", "Without a U, r²SCAN can turn an insulating oxide or halide with moments into a metal.", "r²SCAN can give a metal moments that are too large, or that the real one lacks, and can choose the wrong order."], "caution": "Some of these results are doubtful; see the notes after them.", "structure": {"cell": {"a": 7.223, "c": 17.12}, "sites": [["Rb", "6c", 0, 0, 0.371], ["Ga", "3a", 0, 0, 0], ["Te", "9d", 0.5, 0, 0.5], ["O", "18h", 0.1331, 0.8669, 0.9396], ["O", "18h", 0.1314, 0.8686, 0.191]], "relaxed_in": "r²SCAN", "starting_structure": "a guess, made by putting other elements into another crystal's structure, and relaxing or resizing it with learned potentials"}, "values": {"curie_temperature_K": 63, "mean_field_temperature_K": 83, "curie_weiss_temperature_K": 83, "model_keeps_the_order": true, "magnon_bandwidth_meV": 414, "spin_wave_stiffness_meV_Å2": 634, "exchange_stiffness_pJ_per_m": 0.98, "mean_spins_with_what_they_induce_μB": {"O1": 0.17}, "chief_couplings": [{"pair": "O1–O1", "distance_Å": 2.66, "neighbours": 2, "J_meV": 4.32}, {"pair": "O1–O1", "distance_Å": 2.88, "neighbours": 2, "J_meV": 0.69}, {"pair": "O1–O1", "distance_Å": 3.73, "neighbours": 1, "J_meV": 3.44}, {"pair": "O1–O1", "distance_Å": 3.92, "neighbours": 1, "J_meV": 0.29}, {"pair": "O1–O1", "distance_Å": 4.34, "neighbours": 2, "J_meV": 0.66}, {"pair": "O1–O1", "distance_Å": 5.14, "neighbours": 4, "J_meV": 0.89}, {"pair": "O1–O1", "distance_Å": 7.07, "neighbours": 2, "J_meV": 0.63}, {"pair": "O1–O1", "distance_Å": 7.07, "neighbours": 4, "J_meV": 0.05}, {"pair": "O1–O1", "distance_Å": 7.46, "neighbours": 2, "J_meV": 0.49}]}, "ground_state": {"method": "r²SCAN", "program": "dft", "energy_above_hull_meV_per_atom": 11, "magnetic_order": "ferromagnetic"}, "notes_on_the_results": {"notes": ["No d or f shell in it has a moment of over 0.25 μB, so the model takes the atoms with the largest moments for its spins. Such moments needn't act as rigid spins, so its temperatures may be far off.", "An oxide or a halide without a gap is often a false metal, whose couplings can be far from the real crystal's.", "In this calculation it is a metal.", "All of one atom's couplings add up to: O1 +21.5 meV. The model fades them out between 12 and 24 Å, and each sum is of the faded ones, though the chief couplings are given whole.", "In the model this order is stable against every small turn, so no spiral, canting or other order lies lower.", "Moments this small change their size as they turn, which the model leaves out, so the temperatures may be wrong by a factor of two or more.", "The magnons are from linear spin-wave theory without anisotropy. Their stiffness is the geometric mean of three principal values that run from 490 to 1100 meV Å². The higher magnons would be broadened by the electrons' spin flips. The model holds these small moments at a fixed size, so its magnons may be far off.", "The response is on a k-mesh of 343 points, with a smearing of 0.1 eV.", "A metal's distant couplings converge slowly. In our test on 142 metals of up to 16 atoms, by the force theorem, a k-mesh 1.5 times as fine, with the couplings faded out by 36 Å, changed the mean-field temperature by a median 1%. It changed those stiffnesses and magnon speeds that we would give as values by a median 3%, and one in ten by over 14%, and it reversed the order's stability against small turns in 9 of the metals.", "The remaining notes are on the crystal's structure and ground state.", "The ground state's Fermi level lies about 0.2 eV below a gap of about 1.7 eV, with 1 hole between them for every 18 atoms."]}, "run_times": {"this_property": ["r²SCAN single point (18 atoms, 4×4×4 k-mesh, spin-polarised, light settings): 19 s on 4 vCPUs (Intel Xeon).", "r²SCAN single point with exchange couplings (18 atoms, 7×7×7 k-mesh, spin-polarised): 6.2 min on 8 vCPUs (Intel Xeon).", "UppASD, classical Heisenberg Monte Carlo temperature scan with the model's ground state and spin waves (6 spins and 4,065 couplings per cell, supercells of some thousands of spins): 4.5 min on 2 vCPUs (AMD EPYC).", "Together these used 60 vCPU-minutes."]}}